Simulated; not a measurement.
{"series": "The (41-54) twin boundary in WC type crystals", "what_changes": "the crystal", "about": "These values are gathered from the members' own records, and the series may have further members that aren't given here. A pair of members is compared in the methods that have both. The methods disagree on it if two put it in opposite orders, each by more than any stated margin, and it's otherwise too close to tell if one is within that margin. Signs are counted likewise. A percentage is null where the mean size is within the margin. Agreement between methods doesn't show that they're right.", "quantities": [{"quantity": "the boundary's energy, in J/m²", "methods_and_checks": ["DFT at 0 K in the DFT code, on the lowest form that a search with potentials found, but for any that was set aside. r²SCAN relaxed it, and PBEsol and RPBE are single points, scaled to their own bulk volumes. The boundary has the crystal's own composition. The parted faces keep the boundary's repeat, with no larger reconstruction, and may keep part of the boundary. A larger repeat or a further search may find a weaker cut. Our energies of conducting compounds' boundaries have no lab check, as we found no usable measurement."], "members": [{"member": "MoP", "r²SCAN": 1.829, "PBEsol": 1.821, "RPBE": 1.636}, {"member": "TaN", "note": "Few or none of the search's random starts led straight to this form, so a lower one may well exist. ", "r²SCAN": 3.455, "PBEsol": 3.47, "RPBE": 2.909}], "agreement": {"margin": 0.02, "all methods": {"on_each_member's_sign": {"agree": 2, "disagree": 0}, "on_each_pair's_order": {"agree": 1, "disagree": 0}}, "PBEsol against r²SCAN": {"on_each_member's_sign": {"agree": 2, "disagree": 0}, "on_each_pair's_order": {"agree": 1, "disagree": 0}, "mean_difference": 0.0035, "mean_absolute_difference_as_percent_of_the_mean_size": 0.4, "mean_absolute_difference_in_changes_between_members_as_percent_of_their_mean_size": 1.4}, "RPBE against r²SCAN": {"on_each_member's_sign": {"agree": 2, "disagree": 0}, "on_each_pair's_order": {"agree": 1, "disagree": 0}, "mean_difference": -0.37, "mean_absolute_difference_as_percent_of_the_mean_size": 14.0, "mean_absolute_difference_in_changes_between_members_as_percent_of_their_mean_size": 21.7}}}, {"quantity": "the work of separation, in J/m²", "methods_and_checks": ["DFT at 0 K in the DFT code, on the lowest form that a search with potentials found, but for any that was set aside. r²SCAN relaxed it, and PBEsol and RPBE are single points, scaled to their own bulk volumes. The boundary has the crystal's own composition. The parted faces keep the boundary's repeat, with no larger reconstruction, and may keep part of the boundary. A larger repeat or a further search may find a weaker cut. Our energies of conducting compounds' boundaries have no lab check, as we found no usable measurement."], "members": [{"member": "MoP", "r²SCAN": 2.64, "PBEsol": 3.1, "RPBE": 2.19}, {"member": "TaN", "note": "Few or none of the search's random starts led straight to this form, so a lower one may well exist. ", "r²SCAN": 3.64, "PBEsol": 3.9, "RPBE": 2.96}], "agreement": {"margin": 0.04, "all methods": {"on_each_member's_sign": {"agree": 2, "disagree": 0}, "on_each_pair's_order": {"agree": 1, "disagree": 0}}, "PBEsol against r²SCAN": {"on_each_member's_sign": {"agree": 2, "disagree": 0}, "on_each_pair's_order": {"agree": 1, "disagree": 0}, "mean_difference": 0.36, "mean_absolute_difference_as_percent_of_the_mean_size": 11.5, "mean_absolute_difference_in_changes_between_members_as_percent_of_their_mean_size": 20.0}, "RPBE against r²SCAN": {"on_each_member's_sign": {"agree": 2, "disagree": 0}, "on_each_pair's_order": {"agree": 1, "disagree": 0}, "mean_difference": -0.565, "mean_absolute_difference_as_percent_of_the_mean_size": 18.0, "mean_absolute_difference_in_changes_between_members_as_percent_of_their_mean_size": 23.0}}}, {"quantity": "the excess volume, in Å³/Å²", "methods_and_checks": ["DFT at 0 K in the DFT code, on the lowest form that a search with potentials found, but for any that was set aside. r²SCAN relaxed it, and PBEsol and RPBE are single points, scaled to their own bulk volumes. The boundary has the crystal's own composition. The parted faces keep the boundary's repeat, with no larger reconstruction, and may keep part of the boundary. A larger repeat or a further search may find a weaker cut. Our energies of conducting compounds' boundaries have no lab check, as we found no usable measurement."], "members": [{"member": "MoP", "r²SCAN": 0.25}, {"member": "TaN", "note": "Few or none of the search's random starts led straight to this form, so a lower one may well exist. ", "r²SCAN": 0.7}]}]}